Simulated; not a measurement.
{"series": "Adsorption of MoO2Cl2 on bare HfO₂", "what_changes": "its form and face", "about": "These values are gathered from the members' own records, and the series may have further members that aren't given here. A pair of members is compared in the methods that have both. The methods disagree on it if two put it in opposite orders, each by more than any stated margin, and it's otherwise too close to tell if one is within that margin. Signs are counted likewise. A percentage is null where the mean size is within the margin. Agreement between methods doesn't show that they're right.", "quantities": [{"quantity": "adsorption energy, in eV", "methods_and_checks": ["Plane-wave PAW DFT, with one adsorbate in a periodic slab's cell. A learned potential proposed the poses, r²SCAN+rVV10 relaxed the best, and the other functionals took its lowest structure, which they relaxed again on metals and left as it was elsewhere, so another form may be lower in them. Each value is for the lowest structure found in which the adsorbate stays whole, counted from the clean slab and the free adsorbate, and is negative for binding. A member that reacted in every start, or in effect in its lowest structure, is missing. Reactions weren't searched for and no barrier was calculated, so a member with no remark on a lower product may be only metastable too. Members can also differ in their cell, as each one's coverage shows, and unlike surfaces in their slab's thickness and in how fully they're ended."], "members": [{"member": "bare monoclinic HfO₂(-111)", "note": "0.8 per nm²; Mo bonded to the surface's O at 1.86 Å; its class is unchecked against measurements", "r²SCAN+rVV10": -3.07, "rev-vdW-DF2": -2.51, "RPBE-D3": -2.04, "HSE06-D3": -3.12, "ωB97M-V": -3.1}, {"member": "bare monoclinic HfO₂(001)", "note": "0.9 per nm²; O bonded to the surface's Hf at 2.03 Å, with 1 Mo–Cl bond much stretched, with 1 Hf–O bond of the slab opened; counted from a metastable form of the clean slab; the search also met a lower product of a reaction, at -4.39 eV in r²SCAN+rVV10; its class is unchecked against measurements; its own record has a doubt", "r²SCAN+rVV10": -3.91, "rev-vdW-DF2": -3.29, "RPBE-D3": -2.84, "HSE06-D3": -4.04, "ωB97M-V": -3.91}, {"member": "bare amorphous HfO₂", "note": "0.8 per nm²; Mo bonded to the surface's O at 1.87 Å; its class is unchecked against measurements", "r²SCAN+rVV10": -3.08, "rev-vdW-DF2": -2.63, "RPBE-D3": -2.38, "HSE06-D3": -3.23, "ωB97M-V": -3.08}], "agreement": {"margin": 0.05, "all methods": {"on_each_member's_sign": {"agree": 3, "disagree": 0}, "on_each_pair's_order": {"agree": 2, "disagree": 0, "too_close_to_tell": 1}}, "rev-vdW-DF2 against r²SCAN+rVV10": {"on_each_member's_sign": {"agree": 3, "disagree": 0}, "on_each_pair's_order": {"agree": 2, "disagree": 0, "too_close_to_tell": 1}, "mean_difference": 0.543, "mean_absolute_difference_as_percent_of_the_mean_size": 16.2, "mean_absolute_difference_in_changes_between_members_as_percent_of_their_mean_size": 20.2}, "RPBE-D3 against r²SCAN+rVV10": {"on_each_member's_sign": {"agree": 3, "disagree": 0}, "on_each_pair's_order": {"agree": 2, "disagree": 0, "too_close_to_tell": 1}, "mean_difference": 0.933, "mean_absolute_difference_as_percent_of_the_mean_size": 27.8, "mean_absolute_difference_in_changes_between_members_as_percent_of_their_mean_size": 44.0}, "HSE06-D3 against r²SCAN+rVV10": {"on_each_member's_sign": {"agree": 3, "disagree": 0}, "on_each_pair's_order": {"agree": 2, "disagree": 0, "too_close_to_tell": 1}, "mean_difference": -0.11, "mean_absolute_difference_as_percent_of_the_mean_size": 3.3, "mean_absolute_difference_in_changes_between_members_as_percent_of_their_mean_size": 11.9}, "ωB97M-V against r²SCAN+rVV10": {"on_each_member's_sign": {"agree": 3, "disagree": 0}, "on_each_pair's_order": {"agree": 2, "disagree": 0, "too_close_to_tell": 1}, "mean_difference": -0.01, "mean_absolute_difference_as_percent_of_the_mean_size": 0.3, "mean_absolute_difference_in_changes_between_members_as_percent_of_their_mean_size": 3.6}}}]}